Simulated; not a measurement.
{"formula": "TlLu(CO3)2", "space_group": "C2/c", "property": "elastic stiffness", "method": {"name": "r²SCAN, from the stresses under strains of about 1% with the atoms relaxed, at 0 K", "program": "dft", "known_error": "In our tests of r²SCAN on semiconductors and insulators without moments, the bulk modulus was typically 6% from the measured one (167 crystals), and the shear modulus 4%, mostly too high (57)."}, "notes": ["The constants are the independent ones, in Voigt's notation, with x along a and y in the plane of a and b.", "The first three moduli are a polycrystal's, as Hill's means of Reuss's and Voigt's bounds, and they give the sound speeds and the Debye temperature. The hydrostatic bulk modulus is a single crystal's, in the limit of zero pressure. The minimum conductivity is Cahill's estimate of what vibrations alone would carry in the same solid fully disordered, at high temperature, and isn't the crystal's.", "An elastically stable crystal can still have unstable vibrations.", "The values leave out spin–orbit coupling.", "The remaining notes are on the crystal's structure and ground state.", "The gap in r²SCAN is typically 20 to 30% too narrow, by our tests.", "With spin–orbit coupling a gap in r²SCAN is usually too narrow, so it needn't be nearer the real one than the gap without."], "caution": "Some of these results are doubtful; see the notes after them.", "structure": {"cell": {"a": 8.698, "b": 9.857, "c": 6.881, "beta": 108.09}, "sites": [["Tl", "4e", 0, 0.1018, 0.25], ["Lu", "4e", 0, 0.6622, 0.25], ["C", "8f", 0.2081, 0.3874, 0.2247], ["O", "8f", 0.094, 0.3302, 0.0827], ["O", "8f", 0.1594, 0.1769, 0.6918], ["O", "8f", 0.1907, 0.4925, 0.7845]], "relaxed_in": "r²SCAN", "starting_structure": "a guess, made by putting other elements into another crystal's structure, and relaxing or resizing it with learned potentials"}, "values": {"bulk_modulus_GPa": 49.2, "shear_modulus_GPa": 23.9, "young_modulus_GPa": 61.7, "poisson_ratio": 0.29, "elastically_stable": true, "elastic_constants_GPa": {"C11": 96.5, "C12": 83.7, "C13": 20.4, "C22": 153, "C23": 6.6, "C33": 58.0, "C44": 9.2, "C55": 12.5, "C66": 78.8, "C15": 11.4, "C25": -2.1, "C35": 6.9, "C46": 5.5}, "density_g_per_cm3": 5.91, "hydrostatic_bulk_modulus_GPa": 39.6, "bulk_modulus_bounds_GPa": [39.6, 58.8], "shear_modulus_bounds_GPa": [14.6, 33.2], "universal_anisotropy_index": 6.9, "bulk_over_shear_modulus": 2.06, "young_moduli_along_x_y_z_GPa": [36.3, 66.8, 51.3], "linear_compressibilities_along_x_y_z_per_TPa": [7.35, 1.6, 16.3], "longitudinal_sound_speed_km_per_s": 3.7, "transverse_sound_speed_km_per_s": 2.01, "mean_sound_speed_km_per_s": 2.24, "debye_temperature_K": 277, "minimum_lattice_thermal_conductivity_W_per_m_K": 0.74}, "ground_state": {"method": "r²SCAN", "program": "dft", "energy_above_hull_meV_per_atom": 0, "magnetic_order": "none"}, "notes_on_the_results": {"notes": ["The crystal is so anisotropic that its polycrystal's moduli are only a rough guide."]}, "run_times": {"this_property": ["r²SCAN relaxation in a fixed cell for the elastic constants, 9 runs (20 atoms, 84 k-points): from 5 s (1 step) to 46 s (6 steps) on 16 vCPUs, summing to 3.6 min."]}}